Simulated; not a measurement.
{"series": "O replaced by 2 X (3.7 per nm², or 2/3 for each (1×1) cell of the unreconstructed face), on bare rutile GeO₂(110)", "what_changes": "the halogen X", "about": "These values are gathered from the members' own records, and the series may have further members that aren't given here. A pair of members is compared in the methods that have both. The methods disagree on it if two put it in opposite orders, each by more than any stated margin, and it's otherwise too close to tell if one is within that margin. Signs are counted likewise. A percentage is null where the mean size is within the margin. Agreement between methods doesn't show that they're right.", "quantities": [{"quantity": "the mean energy of O(surface) + 2 HX(g) → 2 X(surface) + H₂O(g), in eV", "methods_and_checks": ["r²SCAN+rVV10, on the lowest structures that a search on learned potentials and DFT's relaxations found. A mean or a change counts from the starting surface. RPBE, rev-vdW-DF2 and HSE06 are single points on the r²SCAN+rVV10 structures and lattice, and of those only rev-vdW-DF2 has dispersion. The cell keeps the untreated lattice, so a modified layer can be strained. Energies have no zero-point, thermal or spin–orbit terms, and none is a barrier. These values haven't been checked against measurements."], "members": [{"member": "F", "note": "The added atoms lie on the surface, and break none of its back bonds.", "r²SCAN+rVV10": -1.46, "RPBE": -0.77, "rev-vdW-DF2": -1.12, "HSE06": -1.15}, {"member": "Cl", "note": "The added atoms lie on the surface, and break none of its back bonds.", "r²SCAN+rVV10": -0.82, "RPBE": 0.12, "rev-vdW-DF2": -0.65, "HSE06": -0.44}, {"member": "Br", "note": "Back bonds broken in the cell, besides those of the atoms that were exchanged: 5. Added atoms that lie beneath a neighbour: 0. Atoms other than H, N, O, S and halogens that lie over 1.2 Å from the starting places that they best match: 1 Ge (up to 6.5 Å; 1 lifted by over 1.5 Å, and at most 3.0). New bonds among the surface's own atoms: 1 Ge–O. A structure with no broken back bond, and no added atom beneath a neighbour, is within 0.01 eV for each added atom, which is too near to rank. Its own record lists a doubt.", "r²SCAN+rVV10": -0.66, "RPBE": -0.15, "rev-vdW-DF2": -0.64, "HSE06": -0.4}], "agreement": {"margin": 0.03, "all methods": {"on_each_member's_sign": {"agree": 2, "disagree": 1}, "on_each_pair's_order": {"agree": 2, "disagree": 1}}, "RPBE against r²SCAN+rVV10": {"on_each_member's_sign": {"agree": 2, "disagree": 1}, "on_each_pair's_order": {"agree": 2, "disagree": 1}, "mean_difference": 0.713, "mean_absolute_difference_as_percent_of_the_mean_size": 72.8, "mean_absolute_difference_in_changes_between_members_as_percent_of_their_mean_size": 53.7}, "rev-vdW-DF2 against r²SCAN+rVV10": {"on_each_member's_sign": {"agree": 3, "disagree": 0}, "on_each_pair's_order": {"agree": 2, "disagree": 0, "too_close_to_tell": 1}, "mean_difference": 0.177, "mean_absolute_difference_as_percent_of_the_mean_size": 18.0, "mean_absolute_difference_in_changes_between_members_as_percent_of_their_mean_size": 40.0}, "HSE06 against r²SCAN+rVV10": {"on_each_member's_sign": {"agree": 3, "disagree": 0}, "on_each_pair's_order": {"agree": 3, "disagree": 0}, "mean_difference": 0.317, "mean_absolute_difference_as_percent_of_the_mean_size": 32.3, "mean_absolute_difference_in_changes_between_members_as_percent_of_their_mean_size": 15.0}}}, {"quantity": "the rise of the vacuum level over the slab's inside, in eV", "methods_and_checks": [{"for": ["F", "Cl"], "about": "r²SCAN+rVV10, on the lowest structures that a search on learned potentials and DFT's relaxations found. A mean or a change counts from the starting surface. RPBE, rev-vdW-DF2 and HSE06 are single points on the r²SCAN+rVV10 structures and lattice, and of those only rev-vdW-DF2 has dispersion. The cell keeps the untreated lattice, so a modified layer can be strained. Energies have no zero-point, thermal or spin–orbit terms, and none is a barrier. These values haven't been checked against measurements."}, {"for": ["Br"], "about": "r²SCAN+rVV10, on the lowest structures that a search on learned potentials and DFT's relaxations found. A mean or a change counts from the starting surface. RPBE, rev-vdW-DF2 and HSE06 are single points on the r²SCAN+rVV10 structures and lattice, and of those only rev-vdW-DF2 has dispersion. The cell keeps the untreated lattice, so a modified layer can be strained. Energies have no zero-point, thermal or spin–orbit terms, and none is a barrier. These values haven't been checked against measurements. A rebuilt layer's shift of levels depends on the structure that its search ended in, which all the methods share. In 76 such layers a second search moved it by a mean 22% (0.24 eV) in r²SCAN+rVV10, and by up to 2 eV, with a change of sign. It moved 78 plain overlayers' shifts by a mean 4%, and seven of those by 0.05 to 0.5 eV."}], "members": [{"member": "F", "r²SCAN+rVV10": 0.96, "RPBE": 0.98, "rev-vdW-DF2": 0.95, "HSE06": 1.01}, {"member": "Cl", "r²SCAN+rVV10": 0.0, "RPBE": 0.08, "rev-vdW-DF2": -0.03, "HSE06": -0.02}, {"member": "Br", "note": "Its own record lists a doubt.", "r²SCAN+rVV10": 0.02, "RPBE": 0.08, "rev-vdW-DF2": -0.07, "HSE06": 0.0}], "agreement": {"margin": 0.03, "all methods": {"on_each_member's_sign": {"agree": 1, "disagree": 1, "too_close_to_tell": 1}, "on_each_pair's_order": {"agree": 2, "disagree": 0, "too_close_to_tell": 1}}, "RPBE against r²SCAN+rVV10": {"on_each_member's_sign": {"agree": 1, "disagree": 0, "too_close_to_tell": 2}, "on_each_pair's_order": {"agree": 2, "disagree": 0, "too_close_to_tell": 1}, "mean_difference": 0.0533, "mean_absolute_difference_as_percent_of_the_mean_size": 16.3, "mean_absolute_difference_in_changes_between_members_as_percent_of_their_mean_size": 6.2}, "rev-vdW-DF2 against r²SCAN+rVV10": {"on_each_member's_sign": {"agree": 1, "disagree": 0, "too_close_to_tell": 2}, "on_each_pair's_order": {"agree": 2, "disagree": 0, "too_close_to_tell": 1}, "mean_difference": -0.0433, "mean_absolute_difference_as_percent_of_the_mean_size": 13.3, "mean_absolute_difference_in_changes_between_members_as_percent_of_their_mean_size": 8.3}, "HSE06 against r²SCAN+rVV10": {"on_each_member's_sign": {"agree": 1, "disagree": 0, "too_close_to_tell": 2}, "on_each_pair's_order": {"agree": 2, "disagree": 0, "too_close_to_tell": 1}, "mean_difference": 0.00333, "mean_absolute_difference_as_percent_of_the_mean_size": 9.2, "mean_absolute_difference_in_changes_between_members_as_percent_of_their_mean_size": 7.3}}}, {"quantity": "the energy to take off GeX₄(g), in eV", "methods_and_checks": ["r²SCAN+rVV10. Each value is one local removal from the lowest structure that a search found, with ligands from within 5 Å. What stays behind was only relaxed, so a value is an upper bound, and can jump by several eV between members with the atom that was within reach and how well its hole heals. All the methods share those structures, so their agreement doesn't make such a jump a trend in etching. None has been checked against a measurement. RPBE, rev-vdW-DF2 and HSE06 are single points on the r²SCAN+rVV10 structures and lattice, and of those only rev-vdW-DF2 has dispersion. The cell keeps the untreated lattice, so a modified layer can be strained. Energies have no zero-point, thermal or spin–orbit terms, and none is a barrier."], "members": [{"member": "F", "note": "Bonds cut: 5 Ge–O and 5 Ge–F. It had 1 of its 4 ligands, and took 3 from other atoms.", "r²SCAN+rVV10": 4.03, "RPBE": 0.87, "rev-vdW-DF2": 2.96, "HSE06": 2.75}, {"member": "Cl", "note": "Bonds cut: 4 Ge–O and 4 Ge–Cl. It had 2 of its 4 ligands, and took 2 from other atoms.", "r²SCAN+rVV10": 1.86, "RPBE": -1.93, "rev-vdW-DF2": 1.07, "HSE06": 0.2}, {"member": "Br", "note": "Bonds cut: 1 Ge–O and 1 Ge–Br. It had 3 of its 4 ligands, and took 1 from other atoms. Its own record lists a doubt.", "r²SCAN+rVV10": 1.07, "RPBE": -1.06, "rev-vdW-DF2": 0.74, "HSE06": -0.06}], "agreement": {"margin": 0.03, "all methods": {"on_each_member's_sign": {"agree": 1, "disagree": 2}, "on_each_pair's_order": {"agree": 2, "disagree": 1}}, "RPBE against r²SCAN+rVV10": {"on_each_member's_sign": {"agree": 1, "disagree": 2}, "on_each_pair's_order": {"agree": 2, "disagree": 1}, "mean_difference": -3.03, "mean_absolute_difference_as_percent_of_the_mean_size": 130.5, "mean_absolute_difference_in_changes_between_members_as_percent_of_their_mean_size": 56.1}, "rev-vdW-DF2 against r²SCAN+rVV10": {"on_each_member's_sign": {"agree": 3, "disagree": 0}, "on_each_pair's_order": {"agree": 3, "disagree": 0}, "mean_difference": -0.73, "mean_absolute_difference_as_percent_of_the_mean_size": 31.5, "mean_absolute_difference_in_changes_between_members_as_percent_of_their_mean_size": 25.0}, "HSE06 against r²SCAN+rVV10": {"on_each_member's_sign": {"agree": 2, "disagree": 1}, "on_each_pair's_order": {"agree": 3, "disagree": 0}, "mean_difference": -1.36, "mean_absolute_difference_as_percent_of_the_mean_size": 58.5, "mean_absolute_difference_in_changes_between_members_as_percent_of_their_mean_size": 17.9}}}]}